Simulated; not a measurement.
{"material": "Fm-3m TiC(100) on C2/m In₂Ge₂O₇(010)", "family": "metals on semiconductors and insulators", "design": {"substrate": "In2Ge2O7", "film": "TiC", "fit": 1}, "method": "One abrupt interface between two stoichiometric slabs in vacuum, at 0 K, with the film strained to the substrate. Each crystal was relaxed beforehand in r²SCAN+rVV10 in VASP. The learned potential PET-MAD ranked its faces and endings, and with D3 chose the arrangement, and but for a ferromagnet set the film's thinning and inner displacements and each slab's far face, which DFT holds as they are. r²SCAN+rVV10 in our DFT code (PAW, 480 eV, dipole correction) relaxed up to 6 Å on each side of the interface, and the same atoms of each slab alone, for up to three pairs of endings. The values are those of the pair with the highest work of separation less what its two cuts cost in the potential. Band edges are those of the unstrained bulk crystals in HSE06, plus any spin–orbit shift from r²SCAN in VASP, lined up by the atoms' potentials in each slab's middle, and followed to the interface along any field there.", "check_against_measurements": {"summary": "The barriers were compared with published measurements on 249 pairs, whatever face was measured and with a pair's two barriers related by its measured gap, and were 0.45 eV off for electrons and 0.53 for holes (root mean square), with the largest misses on wide gaps. Their differences between two substrates under one metal beat predicting none, though for electrons only narrowly without the gaps of over 5 eV, but those between two metals on one substrate didn't: they were 0.44 eV off against 0.38, though 70% of those measured at 0.2 eV or more had the right sign. The works were compared with those of 62 pairs, mostly from liquid drops on ceramics or glass and then raised by 28% (the median by which the solid metals' calculated surface energies exceed their liquids' measured surface tensions), and were 0.76 J/m² too high on average, most of all on nitrides, SiC and diamond, and their differences were worse than predicting none (1.04 against 0.54 J/m²). The dipole is unchecked. Where two metals' barriers were calculated to differ by 0.65 eV or more, the measured difference was typically a third of that, so a ranking of metals is the calculation's, and may not hold in real contacts. The 25 electron barriers that were calculated at 0.6 eV or less, with 1.5 eV or more for holes, were 0.5 eV too low on average. About a fifth of the library was added after this comparison: most of its magnets, ordered alloys and semimetals, every crystal of over 24 atoms, and those with Pr, Nd or a noble gas. Eleven electron barriers with those metals, seven of them Cr's, were then 0.77 eV off, or 0.43 without Cr on BN, which was 2.2 eV too low. Three more were stopped unfinished.", "properties": {"electron barrier": {"bar": "missed, with an error in a change of substrate of 0.63 eV, against a bar of 0.40 and 1.31 for predicting no change", "least_change_taken_as_resolved": "0.65 eV"}, "hole barrier": {"bar": "missed, with an error in a change of substrate of 0.80 eV, against a bar of 0.40 and 1.71 for predicting no change", "least_change_taken_as_resolved": "0.8 eV"}}, "failed": {"a barrier's change between two metals on one substrate": "an error of 0.44 eV, against a bar of 0.40 and 0.38 for predicting no change", "work of separation": "an error in a change of 1.04 J/m², against a bar of 0.45 and 0.54 for predicting no change"}}, "warnings": ["Nothing tests whether the two crystals would react, or whether this interface could be grown. Other faces, endings or oxygen contents can give very different values."], "caution": "Some of these results are doubtful; see the notes after them.", "substrate": {"formula": "In2Ge2O7", "space_group": "C2/m", "lattice_lengths_A": [6.693, 8.808, 4.938], "face": "(010)", "cells_in_the_ending": 1, "outer_planes_before_relaxing": "InO₂, Ge₂O₃ at 1.7 Å", "hse06_gap_eV": 3.88, "spin_orbit_coupling_included": true, "bare_ionisation_energy_eV": 8.25, "bare_electron_affinity_eV": 4.37}, "film": {"formula": "TiC", "space_group": "Fm-3m", "lattice_lengths_A": [4.326, 4.326, 4.326], "face": "(100)", "cells_in_the_ending": 1, "outer_planes_before_relaxing": "TiC, TiC at 2.2 Å", "bare_work_function_eV": 4.55}, "fit": "7 cells of TiC(100) on 2 of In₂Ge₂O₇(010), with [01-3] along [100], in 64.6 Å² and 194 atoms; the film is strained by +3.7% and −4.9% in the plane and +0.4% along its normal", "values": {"electron_barrier_eV": 0.64, "hole_barrier_eV": 3.23, "work_of_separation_J_per_m2": 1.24, "shortest_distance_across_A": 2.1, "interface_dipole_eV": -0.47}, "standard_errors": {}, "definitions": {"electron_barrier_eV": "The substrate's conduction edge less the Fermi level.", "hole_barrier_eV": "The Fermi level less the substrate's valence edge.", "work_of_separation_J_per_m2": "The energy to part the interface into two relaxed slabs, with the film still strained.", "shortest_distance_across_A": "The shortest distance between an atom of the substrate and one of the film.", "interface_dipole_eV": "How far joining raises the film's levels against the substrate's, from where a common vacuum level puts them."}, "search": ["the learned potential PET-MAD, with D3's dispersion, relaxed 32 placings, and has a work of separation of 1.46 J/m² for this one", "In₂Ge₂O₇ ends, before relaxing and in one cell of its face, in InO₂, Ge₂O₃ at 1.7 Å", "TiC ends, before relaxing and in one cell of its face, in TiC, TiC at 2.2 Å"], "other_endings": [], "bonding": "shortest distance across 2.10 Å (Ti–O, the film's atom first); contacts within 1.17 times their covalent radii and 0.7 Å of both atoms' shortest: Ti–O 6.2 per nm² at 2.10–2.35 Å, C–In 3.1 per nm² at 2.25 Å, Ti–In 3.1 per nm² at 2.81 Å", "structure": {"cell_A": [[-1.428, 6.539, 0.0], [-9.877, 0.0, 0.0], [0.0, 0.0, 48.0]], "symbols": "In O O Ge Ge O O O O O In In O O Ge Ge O O O O O In In O O Ge Ge O O O O O In In O O Ge Ge O O O O O In In O O Ge Ge O O O O O In In O O Ge Ge O O O O O In In O O Ge Ge O O O O O In In O O Ge Ge O O O O O In In O O Ge Ge O O O O O In In O O Ge Ge O O O O O In Ti C Ti C Ti C Ti C Ti C Ti C Ti C Ti C Ti C Ti C Ti C Ti C Ti C Ti C Ti C Ti C Ti C Ti C Ti C Ti C Ti C Ti C Ti C Ti C Ti C Ti C Ti C Ti C Ti C Ti C Ti C Ti C Ti C Ti C Ti C Ti C Ti C Ti C Ti C Ti C Ti C Ti C", "substrate_atoms": 110, "positions_from_the_learned_potential_A": [[-0.71, 3.27, 7.36], [-4.23, 1.85, 7.15], [-2.14, 4.69, 7.15], [-3.05, 5.06, 8.62], [-3.32, 1.48, 8.62], [-2.47, 0.0, 8.23], [-4.43, 4.0, 8.92], [-1.94, 2.54, 8.91], [-2.09, 5.07, 10.1], [-4.27, 1.47, 10.1], [-0.71, 3.27, 10.52], [-0.0, 0.0, 11.46], [-4.98, 4.84, 11.74], [-1.39, 1.7, 11.74], [-2.39, 1.73, 13.18], [-3.97, 4.81, 13.18], [-3.18, 3.27, 13.18], [-3.72, 0.59, 13.18], [-2.64, 5.95, 13.18], [-1.42, 1.7, 14.64], [-4.95, 4.84, 14.64], [-0.0, -0.0, 14.88], [-0.71, 3.27, 15.88], [-4.23, 1.57, 16.12], [-2.13, 4.97, 16.12], [-3.11, 5.0, 17.58], [-3.26, 1.54, 17.58], [-2.47, -0.0, 17.58], [-4.44, 3.86, 17.58], [-1.93, 2.68, 17.58], [-2.13, 4.97, 19.05], [-4.23, 1.57, 19.05], [-0.71, 3.27, 19.29], [0.0, 0.0, 20.28], [-4.95, 4.84, 20.52], [-1.42, 1.7, 20.52], [-2.39, 1.73, 21.99], [-3.97, 4.81, 21.99], [-3.18, 3.27, 21.99], [-3.72, 0.59, 21.99], [-2.64, 5.95, 21.99], [-1.49, 1.66, 23.48], [-4.88, 4.88, 23.48], [-1.44, 6.51, 23.68], [-0.93, 3.27, 24.65], [-4.11, 1.49, 25.06], [-2.26, 5.05, 25.06], [-2.97, 5.13, 26.68], [-3.4, 1.4, 26.68], [-3.9, 6.53, 27.28], [-4.35, 3.97, 26.56], [-2.02, 2.55, 26.55], [-1.57, 5.15, 27.76], [-4.8, 1.38, 27.76], [-10.35, 3.26, 27.83], [-5.65, 3.27, 7.36], [-9.16, 1.85, 7.15], [-7.08, 4.69, 7.15], [-7.99, 5.06, 8.62], [-8.25, 1.48, 8.62], [-7.41, 0.0, 8.23], [-9.36, 4.0, 8.92], [-6.88, 2.54, 8.91], [-7.03, 5.07, 10.1], [-9.21, 1.47, 10.1], [-5.65, 3.27, 10.52], [-4.94, 0.0, 11.46], [-9.92, 4.84, 11.74], [-6.33, 1.7, 11.74], [-7.33, 1.73, 13.18], [-8.91, 4.81, 13.18], [-8.12, 3.27, 13.18], [-8.66, 0.59, 13.18], [-7.58, 5.95, 13.18], [-6.36, 1.7, 14.64], [-9.88, 4.84, 14.64], [-6.37, 6.54, 14.88], [-5.65, 3.27, 15.88], [-9.17, 1.57, 16.12], [-7.07, 4.97, 16.12], [-8.04, 5.0, 17.58], [-8.2, 1.54, 17.58], [-8.84, 6.54, 17.58], [-9.38, 3.86, 17.58], [-6.87, 2.68, 17.58], [-7.07, 4.97, 19.05], [-9.17, 1.57, 19.05], [-5.65, 3.27, 19.29], [-6.37, 6.54, 20.28], [-9.88, 4.84, 20.52], [-6.36, 1.7, 20.52], [-7.33, 1.73, 21.99], [-8.91, 4.81, 21.99], [-8.12, 3.27, 21.99], [-8.66, 0.59, 21.99], [-7.58, 5.95, 21.99], [-6.28, 1.73, 23.42], [-9.97, 4.8, 23.42], [-4.93, 0.02, 23.68], [-5.43, 3.26, 24.65], [-9.38, 1.54, 24.99], [-6.86, 5.0, 24.99], [-8.08, 5.03, 26.23], [-8.16, 1.5, 26.23], [-8.83, 6.54, 25.9], [-9.39, 3.87, 26.11], [-6.85, 2.67, 26.11], [-7.46, 4.8, 27.84], [-8.77, 1.74, 27.84], [-5.89, 3.28, 27.83], [-0.55, 0.92, 40.75], [-10.74, 5.59, 40.85], [-10.74, 5.59, 38.65], [-0.55, 0.92, 38.67], [-0.55, 0.92, 36.5], [-10.74, 5.59, 36.51], [-10.73, 5.6, 34.34], [-0.54, 0.92, 34.34], [-0.52, 0.91, 32.19], [-10.74, 5.59, 32.14], [-10.88, 5.61, 29.88], [-0.59, 0.93, 30.03], [-3.58, 1.86, 40.75], [-3.89, 6.53, 40.85], [-3.89, 6.53, 38.65], [-3.58, 1.86, 38.67], [-3.58, 1.86, 36.5], [-3.89, 6.53, 36.51], [-3.89, 6.53, 34.35], [-3.58, 1.86, 34.36], [-3.59, 1.83, 32.25], [-3.89, 6.53, 32.2], [-3.89, 6.53, 30.06], [-3.53, 1.87, 30.12], [-2.78, 4.66, 40.75], [-1.67, 2.79, 40.85], [-1.67, 2.79, 38.65], [-2.78, 4.66, 38.67], [-2.78, 4.66, 36.5], [-1.67, 2.79, 36.51], [-1.65, 2.79, 34.36], [-2.78, 4.66, 34.36], [-2.76, 4.69, 32.25], [-1.66, 2.79, 32.24], [-1.73, 2.78, 30.26], [-2.83, 4.64, 30.12], [-6.6, 2.79, 40.75], [-5.49, 0.92, 40.85], [-5.49, 0.92, 38.65], [-6.61, 2.79, 38.67], [-6.6, 2.79, 36.5], [-5.49, 0.92, 36.51], [-5.51, 0.92, 34.34], [-6.61, 2.79, 34.33], [-6.62, 2.78, 32.15], [-5.49, 0.92, 32.14], [-5.35, 0.91, 29.88], [-6.55, 2.78, 29.92], [-5.8, 5.59, 40.75], [-4.69, 3.72, 40.85], [-4.69, 3.73, 38.65], [-5.81, 5.59, 38.67], [-5.8, 5.59, 36.5], [-4.69, 3.72, 36.51], [-4.71, 3.73, 34.36], [-5.82, 5.59, 34.34], [-5.84, 5.61, 32.18], [-4.7, 3.73, 32.24], [-4.63, 3.74, 30.26], [-5.77, 5.59, 30.03], [-9.63, 3.73, 40.75], [-8.52, 1.86, 40.85], [-8.52, 1.86, 38.65], [-9.63, 3.72, 38.67], [-9.63, 3.73, 36.5], [-8.52, 1.86, 36.51], [-8.51, 1.86, 34.33], [-9.62, 3.73, 34.33], [-9.61, 3.74, 32.15], [-8.5, 1.86, 32.12], [-8.48, 1.8, 29.89], [-9.68, 3.74, 29.92], [-8.83, 6.53, 40.75], [-7.72, 4.66, 40.85], [-7.72, 4.66, 38.65], [-8.83, 6.53, 38.67], [-8.83, 6.53, 36.5], [-7.72, 4.66, 36.51], [-7.72, 4.66, 34.33], [-8.83, 6.53, 34.32], [-8.83, 6.53, 32.12], [-7.73, 4.66, 32.12], [-7.76, 4.73, 29.89], [-8.83, 6.53, 29.94]], "relaxed_positions_A": [[-0.71, 3.27, 7.36], [-4.23, 1.85, 7.15], [-2.14, 4.69, 7.15], [-3.05, 5.06, 8.62], [-3.32, 1.48, 8.62], [-2.47, 0.0, 8.23], [-4.43, 4.0, 8.92], [-1.94, 2.54, 8.91], [-2.09, 5.07, 10.1], [-4.27, 1.47, 10.1], [-0.71, 3.27, 10.52], [-0.0, 0.0, 11.46], [-4.98, 4.84, 11.74], [-1.39, 1.7, 11.74], [-2.39, 1.73, 13.18], [-3.97, 4.81, 13.18], [-3.18, 3.27, 13.18], [-3.72, 0.59, 13.18], [-2.64, 5.95, 13.18], [-1.42, 1.7, 14.64], [-4.95, 4.84, 14.64], [0.0, 0.0, 14.88], [-0.71, 3.27, 15.88], [-4.23, 1.57, 16.12], [-2.13, 4.97, 16.12], [-3.11, 5.0, 17.58], [-3.26, 1.54, 17.58], [-2.47, 0.0, 17.58], [-4.44, 3.86, 17.58], [-1.93, 2.68, 17.58], [-2.13, 4.97, 19.05], [-4.23, 1.57, 19.05], [-0.71, 3.27, 19.29], [0.0, 0.0, 20.28], [-4.95, 4.84, 20.52], [-1.42, 1.7, 20.52], [-2.39, 1.73, 21.99], [-3.97, 4.81, 21.99], [-3.18, 3.27, 21.99], [-3.72, 0.59, 21.99], [-2.64, 5.95, 21.99], [-1.47, 1.67, 23.45], [-4.9, 4.87, 23.45], [-1.44, 6.51, 23.7], [-0.93, 3.27, 24.66], [-4.09, 1.5, 25.02], [-2.27, 5.03, 25.02], [-2.98, 5.11, 26.66], [-3.38, 1.42, 26.66], [-3.9, 6.54, 27.17], [-4.36, 3.96, 26.54], [-2.0, 2.57, 26.54], [-1.61, 5.11, 27.76], [-4.76, 1.42, 27.76], [-10.33, 3.27, 27.84], [-5.65, 3.27, 7.36], [-9.16, 1.85, 7.15], [-7.08, 4.69, 7.15], [-7.99, 5.06, 8.62], [-8.25, 1.48, 8.62], [-7.41, 0.0, 8.23], [-9.36, 4.0, 8.92], [-6.88, 2.54, 8.91], [-7.03, 5.07, 10.1], [-9.21, 1.47, 10.1], [-5.65, 3.27, 10.52], [-4.94, 0.0, 11.46], [-9.92, 4.84, 11.74], [-6.33, 1.7, 11.74], [-7.33, 1.73, 13.18], [-8.91, 4.81, 13.18], [-8.12, 3.27, 13.18], [-8.66, 0.59, 13.18], [-7.58, 5.95, 13.18], [-6.36, 1.7, 14.64], [-9.88, 4.84, 14.64], [-6.37, 6.54, 14.88], [-5.65, 3.27, 15.88], [-9.17, 1.57, 16.12], [-7.07, 4.97, 16.12], [-8.04, 5.0, 17.58], [-8.2, 1.54, 17.58], [-8.84, 6.54, 17.58], [-9.38, 3.86, 17.58], [-6.87, 2.68, 17.58], [-7.07, 4.97, 19.05], [-9.17, 1.57, 19.05], [-5.65, 3.27, 19.29], [-6.37, 6.54, 20.28], [-9.88, 4.84, 20.52], [-6.36, 1.7, 20.52], [-7.33, 1.73, 21.99], [-8.91, 4.81, 21.99], [-8.12, 3.27, 21.99], [-8.66, 0.59, 21.99], [-7.58, 5.95, 21.99], [-6.27, 1.74, 23.4], [-9.97, 4.8, 23.4], [-4.93, 0.03, 23.7], [-5.43, 3.27, 24.66], [-9.37, 1.54, 24.98], [-6.87, 4.99, 24.98], [-8.08, 5.04, 26.23], [-8.16, 1.49, 26.23], [-8.83, 6.54, 25.83], [-9.39, 3.88, 26.1], [-6.85, 2.65, 26.1], [-7.47, 4.79, 27.84], [-8.77, 1.74, 27.84], [-5.91, 3.26, 27.84], [-0.55, 0.93, 40.8], [-10.75, 5.6, 40.9], [-10.75, 5.6, 38.7], [-0.56, 0.93, 38.72], [-0.55, 0.93, 36.55], [-10.75, 5.6, 36.56], [-10.73, 5.6, 34.39], [-0.54, 0.93, 34.39], [-0.52, 0.92, 32.25], [-10.74, 5.6, 32.18], [-10.85, 5.61, 29.97], [-0.6, 0.93, 30.06], [-3.58, 1.86, 40.8], [-3.9, 6.53, 40.9], [-3.89, 6.53, 38.7], [-3.58, 1.86, 38.72], [-3.58, 1.86, 36.55], [-3.89, 6.53, 36.56], [-3.89, 6.53, 34.4], [-3.58, 1.86, 34.41], [-3.6, 1.84, 32.3], [-3.89, 6.53, 32.25], [-3.9, 6.53, 30.15], [-3.53, 1.88, 30.15], [-2.78, 4.67, 40.8], [-1.67, 2.8, 40.9], [-1.67, 2.8, 38.7], [-2.78, 4.66, 38.72], [-2.78, 4.67, 36.55], [-1.67, 2.8, 36.56], [-1.66, 2.79, 34.42], [-2.78, 4.67, 34.41], [-2.77, 4.69, 32.3], [-1.65, 2.8, 32.28], [-1.73, 2.78, 30.29], [-2.83, 4.65, 30.15], [-6.61, 2.8, 40.8], [-5.49, 0.93, 40.9], [-5.49, 0.93, 38.7], [-6.61, 2.8, 38.72], [-6.61, 2.8, 36.55], [-5.49, 0.93, 36.56], [-5.51, 0.93, 34.39], [-6.61, 2.8, 34.37], [-6.63, 2.79, 32.22], [-5.5, 0.92, 32.18], [-5.39, 0.92, 29.97], [-6.55, 2.79, 29.94], [-5.81, 5.6, 40.8], [-4.69, 3.73, 40.9], [-4.69, 3.73, 38.7], [-5.81, 5.6, 38.72], [-5.81, 5.6, 36.55], [-4.69, 3.73, 36.56], [-4.71, 3.73, 34.42], [-5.82, 5.6, 34.39], [-5.84, 5.61, 32.25], [-4.71, 3.73, 32.28], [-4.64, 3.74, 30.29], [-5.77, 5.6, 30.06], [-9.63, 3.73, 40.8], [-8.52, 1.86, 40.9], [-8.52, 1.86, 38.7], [-9.63, 3.73, 38.72], [-9.63, 3.73, 36.55], [-8.52, 1.86, 36.56], [-8.51, 1.86, 34.39], [-9.62, 3.73, 34.37], [-9.61, 3.73, 32.22], [-8.5, 1.87, 32.16], [-8.5, 1.8, 29.92], [-9.69, 3.73, 29.94], [-8.83, 6.53, 40.8], [-7.72, 4.66, 40.9], [-7.72, 4.67, 38.7], [-8.83, 6.53, 38.72], [-8.83, 6.53, 36.55], [-7.72, 4.66, 36.56], [-7.73, 4.67, 34.39], [-8.83, 6.53, 34.37], [-8.83, 6.53, 32.16], [-7.74, 4.66, 32.16], [-7.74, 4.72, 29.92], [-8.83, 6.53, 29.97]], "largest_force_eV_per_A": 0.074}, "notes_on_the_results": {"known_limit": "Against measurements of liquid metals on crystals with a gap, this method's works of separation did worse than predicting no change. They are those of ideal, clean faces, and can be many times the measured ones, above all on diamond, SiC and nitrides. "}, "run_times": ["structure search with the learned potential PET-MAD and D3 (194 atoms): 476 s on 16 vCPUs (AMD EPYC).", "r²SCAN+rVV10 potentials and edges of a bulk crystal in our DFT code (11 atoms): 6 s on 16 vCPUs (AMD EPYC).", "HSE06 band edges of a bulk crystal in our DFT code (11 atoms): 14 s on 16 vCPUs (Intel Xeon).", "r²SCAN+rVV10 relaxation of a slab in our DFT code, 3 runs (84 to 194 atoms): 28 to 812 s each on 16 vCPUs (AMD EPYC).", "r²SCAN+rVV10 single point of a slab in our DFT code (194 atoms): 256 s on 60 vCPUs (AMD EPYC).", "r²SCAN+rVV10 single point of a slab in our DFT code, 2 runs (84 to 110 atoms): 42 to 432 s each on 16 vCPUs (Intel Xeon)."]}